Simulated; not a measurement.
{"property": "local vibrational modes of a defect", "host": "4H-SiC", "formula": "SiC", "defect": "Ti on a site of Si paired with an interstitial O", "symbol": "Ti_Si–O_i", "charge": "+1", "space_group_of_the_host": "P6_3mc", "series": ["Local modes of an interstitial O paired with another defect, in 4H-SiC", "Local modes of Ti_Si–O_i in 4H-SiC, by charge", "Local modes of Ti_Si–O_i(+1) across hosts"], "method": "Every value is calculated by DFT, and not measured, in the plane-wave PAW program VASP 6.6.1, and is in the meta-GGA r²SCAN unless it's under another method's name. The cell has 96 sites, on the lattice of r²SCAN in our DFT code, with one mean-value k-point, a cutoff of 500 eV and the PAW files C_GW_new, O_GW_new, Si and Ti_sv_GW. Its charge has a uniform background, and its forces no correction for that. Each run began with a rough one in PBEsol, from neutral atoms, whose mismatch in charge can set off a BRMIX warning there. The form and spin that it starts from were the lowest at this charge in HSE06, in a search of many sites, shapes and spins in our DFT code, on an earlier build, in which this charge is stable for some Fermi levels. That leaves out states whose carrier spreads into the host's bands. Such a search misses a lower form in about 4% of cases. r²SCAN relaxed that start, and moved the light atom (O#1) by ±0.02 Å along three axes. The other force constants began as the perfect supercell's in r²SCAN, with guessed springs for new bonds. Those that a local mode needs were then calculated, by further moves along it, until at least 95% of it lay along calculated moves. That analysis is by our own code. To compare methods, the screened hybrid HSE06 and the GGAs PBEsol and RPBE were each set to relax the defect in that cell, and to move it there along the highest of those modes, up to three (only the highest of a degenerate set), allowing for a small change in their shape. All keep that one lattice. Each method's own would change its values. There is no dispersion term, spin–orbit coupling, temperature or zero-point expansion of the lattice.", "lab_check": "For modes of heavier atoms, r²SCAN passed a check against 45 measured lines in semiconductors, with none in an oxide. It found no mode for one. Its harmonic values of the rest were 2.0% off on average and 9% at worst, and its changes between defects in one host were 8% off, with the right sign in 269 of the 270 that were over 3%. HSE06 was about 2% off, and PBEsol and RPBE 3 to 4% too low. Over both H and heavier atoms, 45 isotope shifts were 4.6% off. Most of the measured lines were read in abstracts, reviews and tables, and no mode in a gap of the host's bands was among them.", "known_error": "In 95 defects in oxides, nitrides and other crystals with wide gaps, a cell of about twice this size changed local modes by 0.5% on average and 2.6% at most, but for one that relaxed otherwise. A 2×2×2 k-mesh changed those of about 120 defects by 0.2% on average and 3% at most. Harder PAW files at 950 eV changed 115 defects' modes by 0.5% on average and 7% at most. Moving every atom changed three defects' by at most 0.2%. A mode near a band's edge can count as local in one cell and not in another, and one can be missed if it's weakly localised, above all in a gap, or if it lies mostly on a displaced neighbour. Under 1,000 cm⁻¹ HSE06's values, which come from its forces, are now and then rough. ", "definitions": "A local mode here lies outside the perfect crystal's phonon bands (over 1% above their top, or in a gap and 2.5% clear of them), and has at least 30% of its kinetic energy on the light atoms and their neighbours. The defect's other atoms may have modes of their own, which are given apart, and only where they were calculated and lie over 2% above the bands. The point group is that of the atoms within about 3 Å of the defect, to 0.05 Å. Modes that it makes degenerate are given as one, at their mean, since the cell's shape and its k-points can split them, and can lower the point group too. Wavenumbers are harmonic unless they're called anharmonic, and are for each element's commonest isotope. Whether a mode shows in infrared absorption or Raman scattering isn't calculated. A light atom's force constants and own wavenumbers are with every other atom held, along its three principal axes, and aren't lines of a spectrum. Its quartiles are those of the wavenumbers among which its kinetic energy along that axis is shared once all atoms move. Inside the host's bands these are rough, since they rest mostly on the perfect crystal's force constants, and are no sharp lines. A small v is a vacancy.", "notes": ["In the search this charge was stable over less than 0.15 eV of Fermi levels in HSE06 and not stable in r²SCAN, so it may not occur in equilibrium."], "structure_in_r²SCAN": {"shape": "One Ti lies on a 4-fold site of Si, with 1 O at 1.92 Å and 4 C at 1.98 to 2.33 Å. One O lies 0.87 Å from a 4-fold site of C, with 1 C at 1.37 Å, 1 Si at 1.68 Å and 1 Ti at 1.92 Å. Those two atoms are 1.92 Å apart. Of the host's other atoms, these have drawn apart: Si–C from 1.89 to 2.67 Å.", "point_group": "Cs", "atoms_Å": {"O#1": "0.000 0.000 0.000", "C#2": "-1.108 -0.639 0.496", "Si#3": "1.161 0.671 1.015", "Ti#4": "-0.648 -0.375 -1.771", "Si#5": "-0.763 -2.356 1.036", "Si#6": "-2.420 0.519 1.038"}, "largest_force_left_eV/Å": 0.004}, "electrons_in_r²SCAN": {"net_spin_μB": 1, "moments_in_the_atoms'_spheres_μB": {"O#1": 0.05, "C#2": 0.33, "Ti#4": 0.11}, "least_gap_within_one_spin_at_the_k_point_eV": 0.78, "energies_of_other_net_spins_above_it_unrelaxed_eV": {"3 μB": 2.53}}, "top_of_the_host's_phonon_bands_in_r²SCAN": "956 cm⁻¹, from the force constants of a perfect cell of 160 sites. Those lack the long-range field of the longest longitudinal optical waves, which may lie higher, or in a gap. Without that field a gap among the optical bands can also close, and a mode in it then isn't listed.", "local_modes": [{"r²SCAN_wavenumber_cm⁻¹": 1203, "degeneracy": 1, "lies": "26% above the host's phonon bands", "motion": "It mainly stretches C#2–O#1.", "shares_of_its_kinetic_energy": {"C#2": 0.53, "O#1": 0.44}, "moves_for_a_longest_of_1": {"O#1": "0.68 0.39 -0.10", "C#2": "-0.79 -0.45 0.41", "Si#6": "0.03 -0.04 -0.02"}, "changes_of_bonds_with_those_moves": {"O#1–C#2": 1.76, "O#1–Si#3": -0.59, "O#1–Ti#4": 0.24}, "direction_of_O#1's_move": "83° from the c axis", "isotopes_in_r²SCAN": [{"change": "¹⁸O in place of ¹⁶O at O#1", "wavenumber_cm⁻¹": 1174, "shift_cm⁻¹": -29.2}, {"change": "¹³C in place of ¹²C at C#2", "wavenumber_cm⁻¹": 1178, "shift_cm⁻¹": -24.7}], "by_method_cm⁻¹": {"r²SCAN": 1203, "HSE06": 1249, "PBEsol": 1182, "RPBE": 1174}, "methods'_range_as_%_of_their_mean": 6.2}, {"r²SCAN_wavenumber_cm⁻¹": 970, "degeneracy": 1, "lies": "1% above the host's phonon bands, but so near them that the longest longitudinal optical waves, which the cell lacks, may reach it", "motion": "It's mostly a motion of other atoms, with under a tenth of its kinetic energy on O#1.", "shares_of_its_kinetic_energy": {"C#2": 0.68, "Si#6": 0.1, "Si#5": 0.1}, "moves_for_a_longest_of_1": {"C#2": "-0.50 0.87 0.00", "Si#5": "0.11 -0.22 0.04", "Si#6": "0.14 -0.20 -0.04"}, "isotopes_in_r²SCAN": [{"change": "¹³C in place of ¹²C at C#2", "no_value": "It then mixes with other modes, or no longer counts as local."}], "by_method_cm⁻¹": {"r²SCAN": 970, "HSE06": 974, "PBEsol": 943, "RPBE": 956}, "methods'_range_as_%_of_their_mean": 3.2}], "light_atoms_in_r²SCAN": [{"atom": "O#1", "neighbours_Å": {"C#2": 1.372, "Si#3": 1.681, "Ti#4": 1.922}, "principal_axes": [{"axis": "-0.86 -0.50 -0.07", "force_constant_eV/Å²": 48.4, "own_wavenumber_cm⁻¹": 907, "quartiles_cm⁻¹": [540, 800, 1200]}, {"axis": "-0.06 -0.03 1.00", "force_constant_eV/Å²": 21.5, "own_wavenumber_cm⁻¹": 605, "quartiles_cm⁻¹": [400, 550, 760]}, {"axis": "-0.50 0.87 0.00", "force_constant_eV/Å²": 4.27, "own_wavenumber_cm⁻¹": 270, "quartiles_cm⁻¹": [190, 210, 280]}]}], "bonds_by_method_Å": {"O#1–C#2": {"r²SCAN": 1.372, "HSE06": 1.361, "PBEsol": 1.374, "RPBE": 1.379}}, "host_crystal": {"primitive_cell_Å": ["3.0779 0.0000 0.0000", "-1.5390 2.6655 0.0000", "0.0000 0.0000 10.0772"], "supercell_matrices": {"96 sites": [[4, 2, 0], [-2, 2, 0], [1, 2, 1]]}}, "run_times": ["r²SCAN relaxation, force constants and local modes, in VASP, in the small cell (97 atoms): 2,967 s on 16 vCPUs (AMD EPYC).", "HSE06 relaxation and displacements, in VASP, in the small cell (97 atoms): 2,573 s on 32 vCPUs (Intel Xeon).", "PBEsol relaxation and displacements, in VASP, in the small cell (97 atoms): 715 s on 16 vCPUs (AMD EPYC).", "RPBE relaxation and displacements, in VASP, in the small cell (97 atoms): 1,067 s on 16 vCPUs (AMD EPYC).", "r²SCAN single point at another spin, in VASP, in the small cell (97 atoms): 174 s on 16 vCPUs (Intel Xeon)."]}